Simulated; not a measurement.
{"formula": "LaRhPd4", "space_group": "Cmmm", "property": "Bader charges", "method": {"name": "r²SCAN, with Bader's analysis of the density", "program": "our DFT code", "known_error": "In our tests on over 100 crystals, our DFT code's and VASP's mean charges of an element differed by 0.01 e in the median, and by about 0.3 e at most, in perchlorates, where our DFT code's match a calculation with all the electrons."}, "notes": ["A Bader charge is not an oxidation state: in a salt it's usually smaller, and in an alloy it also counts how the atoms share the space.", "Our own script averages the atoms' charges, and gives any maximum of the density on a bond between two like atoms of a non-metal or metalloid to those atoms.", "Electrons between the atoms, as in an electride, count as an atom's unless the density has a maximum there."], "values": {"mean_charges_e": {"La": 1.7, "Rh": -0.29, "Pd": -0.35}, "mean_basin_volumes_Å3": {"La": 20.7, "Rh": 18.1, "Pd": 17.6}}, "structure": {"cell": {"a": 5.385, "b": 9.176, "c": 4.413}, "sites": [["La", "2a", 0, 0, 0], ["Rh", "2c", 0.5, 0, 0.5], ["Pd", "4f", 0.25, 0.25, 0.5], ["Pd", "4i", 0, 0.3386, 0]], "relaxed_in": "r²SCAN", "starting_structure": "a guess, made by putting other elements into another crystal's structure, and relaxing or resizing it with learned potentials"}, "ground_state": {"method": "r²SCAN", "program": "our DFT code", "energy_above_hull_meV_per_atom": 51, "magnetic_order": "none"}, "run_times": {"this_property": ["Our DFT code, r²SCAN single point with Bader charges (6 atoms, 864 k-points): 31 s on 4 vCPUs (AMD EPYC)."]}}